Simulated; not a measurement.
{"formula": "FrMn5Se8", "space_group": "C2/m", "property": "Bader charges", "method": {"name": "r²SCAN, with Bader's analysis of the density", "program": "our DFT code", "known_error": "In our tests on over 100 crystals, our DFT code's and VASP's mean charges of an element differed by 0.01 e in the median, and by about 0.3 e at most, in perchlorates, where our DFT code's match a calculation with all the electrons."}, "notes": ["Sites are numbered by element in the order of the structure's list, and are given only where an element's atoms differ by 0.05 e or more.", "A Bader charge is not an oxidation state: in a salt it's usually smaller, and in an alloy it also counts how the atoms share the space.", "Our own script averages the atoms' charges, and gives any maximum of the density on a bond between two like atoms of a non-metal or metalloid to those atoms.", "Electrons between the atoms, as in an electride, count as an atom's unless the density has a maximum there.", "The values leave out spin–orbit coupling.", "The remaining notes are on the crystal's structure and ground state.", "Nearly all the compounds of Fr from which the hull is built are copies of like elements' compounds, so a missing competing phase is likelier than usual.", "Without a U, r²SCAN can turn an insulating sulfide or selenide with moments into a metal, as r²SCAN did GaV₄S₈ in our tests, though most such metals had no gap in HSE06 either.", "r²SCAN can give a metal moments that are too large, or that the real one lacks, and can choose the wrong order.", "r²SCAN's large moments on Mn made several metals' volumes over 5% too large in our tests."], "values": {"mean_charges_e": {"Fr": 0.81, "Mn": 1.19, "Se": -0.84}, "charges_of_unlike_sites_e": {"Se1": -0.81, "Se2": -0.88, "Se3": -0.85, "Se4": -0.83}, "mean_basin_volumes_Å3": {"Fr": 37.6, "Mn": 11.4, "Se": 29.2}}, "structure": {"cell": {"a": 19.183, "b": 3.779, "c": 9.355, "beta": 104.74}, "sites": [["Fr", "2a", 0, 0, 0], ["Mn", "2d", 0, 0.5, 0.5], ["Mn", "4i", 0.1601, 0, 0.4843], ["Mn", "4i", 0.206, 0, 0.8395], ["Se", "4i", 0.0737, 0, 0.6556], ["Se", "4i", 0.2601, 0, 0.342], ["Se", "4i", 0.3312, 0, 0.0134], ["Se", "4i", 0.4135, 0, 0.6617]], "relaxed_in": "r²SCAN", "starting_structure": "a guess, made by putting other elements into another crystal's structure, with its cell estimated from like compounds, by learned potentials and a fit to DFT's volumes"}, "ground_state": {"method": "r²SCAN", "program": "our DFT code", "energy_above_hull_meV_per_atom": 22, "magnetic_order": "ferromagnetic"}, "run_times": {"this_property": ["Our DFT code, r²SCAN single point with Bader charges (14 atoms, 432 k-points, spin-polarised): 91 s on 16 vCPUs (AMD EPYC)."]}}